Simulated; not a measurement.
{"title": "Diffusion of Li through TiSi, as an interstitial", "series": ["Guests in TiSi, between the sites", "Li in silicides, between the sites"], "method": "Plane-wave PAW DFT in our DFT code, in a neutral periodic cell of the ideal crystal, of fixed size, at 0 K, with no zero-point energy or spin–orbit coupling. The learned potential PET-MAD-S 1.6 proposed starting structures, and gives none of the values. r²SCAN relaxed them with quicker settings: a 2×2×2 k-mesh, a smearing of 0.2 eV, coarser grids, larger cores for a host's late metals, and plane waves that fade out around 390 eV. r²SCAN's energies are single points at those structures, on a 6×6×5 mesh (interpolated from a coarser one) with that cutoff at 390 eV and a search for lower electronic and magnetic states, and are extrapolated from a smearing of 0.1 eV to none. PBEsol, RPBE and optB86b-vdW gave single points on the coarse mesh, with spin only where r²SCAN has moments and with those structures stretched to each one's own lattice, and take r²SCAN's correction for the mesh.", "search": "The potential found 6 forms and tried 21 paths between them. r²SCAN then made 11 relaxations, screened the saddles that could matter by single points, and made 3 climbing-image elastic bands, from bent starts. No saddle's vibrations were calculated. The search lets the guest push out a host atom that stays near, but adds no other defect to the ideal crystal. This is diffusion through the perfect lattice, while in a real film grain boundaries are often much faster.", "definitions": "The migration barrier is the highest saddle of the lowest path found on which the guest can travel without end, over the defect's lowest form. The highest saddle over the guest's own element is the solution energy plus the barrier. The guest comes from body-centred cubic Li. A relaxation volume is by how much the defect would swell the crystal at a fixed shape (which the bulk modulus also assumes), and directions are on the conventional cell's three axes.", "known_errors": "Interstitials' barriers in compounds haven't been checked against measurements. In tests, a final mesh 1.6 times as dense moved 9 barriers by 0.01 eV on average (0.4% of their size, and 0.03 eV at most), and 21 vacancies' formation energies by 0.03 eV on average (1.4% of their size, and 0.13 eV at most). Cells of twice the size moved 14 barriers by 0.09 eV on average (3.0% of their size, and 0.39 eV at most), and 12 vacancies' formation energies by 0.07 eV on average (2.3% of their size, and 0.29 eV at most). VASP in our DFT code's place moved 7 barriers by 0.01 eV on average (0.3% of their size, and 0.02 eV at most), and 4 vacancies' formation energies by 0.01 eV on average (0.3% of their size, and 0.02 eV at most). The search can miss a lower path or form. Of 53 routes that a test searched again, twice as hard and with other potentials, 4 ended with a saddle or a resting form over 0.1 eV lower, and 2 with one that much higher, by up to 23% of the barrier. ", "host": {"name": "TiSi", "structure": "FeB type", "space_group": "Pnma (62)", "r²SCAN lattice constants, Å": [6.507, 3.631, 4.99], "r²SCAN bulk modulus, GPa": 155, "supercell": "96 sites, at least 11.91 Å from their images", "formation energy, eV per atom": {"r²SCAN": -0.81, "PBEsol": -0.85, "RPBE": -0.74, "optB86b-vdW": -0.77}, "r²SCAN mean Bader charges, e": {"Ti": 1.26, "Si": -1.26}, "r²SCAN chemical potentials, in eV from the pure elements'": {"Ti-rich": {"Ti": 0.0, "Si": -1.61}, "Si-rich": {"Ti": -1.61, "Si": 0.0}}}, "values": {"migration barrier, eV": {"r²SCAN": 1.65, "PBEsol": 1.64, "RPBE": 1.56, "optB86b-vdW": 1.61}, "solution energy, eV": {"r²SCAN": 2.78, "PBEsol": 2.69, "RPBE": 2.68, "optB86b-vdW": 2.65}, "highest saddle over the guest's own element, eV": {"r²SCAN": 4.42, "PBEsol": 4.33, "RPBE": 4.24, "optB86b-vdW": 4.26}, "directions": "That barrier is for travel along [0 1 0] or any equivalent.", "migration barrier in all three dimensions, eV": {"r²SCAN": 2.1, "PBEsol": 2.08, "RPBE": 1.97, "optB86b-vdW": 2.03}, "agreement": "r²SCAN, PBEsol, RPBE and optB86b-vdW put the migration barrier from 1.56 to 1.65 eV, a spread of 5% of r²SCAN's value."}, "rates": {"about": "Each is log₁₀ of a rate in s⁻¹, as ν exp(−E/kT) with that functional's energy. ν is 13 THz, the frequency in a sine-shaped well of the limiting hop's r²SCAN height, length and mass. That leaves out the entropy and the number of equivalent hops, which can add two or more decades, and an error of 0.1 eV is 0.75 decades at 400 °C.", "one interstitial's passages over the highest saddle": {"100 °C": {"r²SCAN": -9.2, "PBEsol": -9.1, "RPBE": -7.9, "optB86b-vdW": -8.6}, "400 °C": {"r²SCAN": 0.8, "PBEsol": 0.8, "RPBE": 1.5, "optB86b-vdW": 1.1}, "800 °C": {"r²SCAN": 5.4, "PBEsol": 5.4, "RPBE": 5.8, "optB86b-vdW": 5.6}}}, "the lowest form, in r²SCAN": {"form": "The guest lies off the sites, 2.03 Å from the nearest.", "guest's nearest atoms' distances, Å": {"Ti": [2.24, 2.24, 2.25, 2.25], "Si": [2.32, 2.34, 2.42, 2.42]}, "guest's Bader charge, e": 0.76, "guest's Bader volume, Å³": 2.4, "guest's moment, μB": 0.0, "relaxation volume, Å³": 9.7, "atoms around the guest (x y z from it, Å)": "Ti 0.33 -2.00 -0.96; Ti 0.33 2.00 -0.96; Ti 1.40 0.00 1.76; Ti -2.20 0.00 0.46; Si -1.18 0.00 -2.00; Si 2.13 0.00 -0.96; Si -0.56 -1.81 1.50; Si -0.56 1.81 1.50; Si -1.15 0.00 2.98; Si 2.69 -1.84 0.48; Si 2.69 1.84 0.48"}, "the highest saddle, in r²SCAN": {"on a hop in which": "the guest moves 2.56 Å", "guest's nearest atoms' distances, Å": {"Ti": [2.03, 2.03], "Si": [2.16, 2.16]}, "guest's Bader charge, e": 0.77, "guest's Bader volume, Å³": 2.6, "guest's moment, μB": 0.0, "relaxation volume, Å³": 12.9, "atoms around the guest (x y z from it, Å)": "Ti -1.45 1.12 -0.86; Ti 1.45 -1.12 0.86; Si -0.31 0.95 1.91; Si 0.32 -0.95 -1.91; Ti -2.11 -0.88 1.84; Ti 2.12 0.88 -1.84; Ti 1.14 2.68 0.64; Ti -1.14 -2.68 -0.64; Si -3.00 -0.89 -0.73; Si 3.00 0.89 0.73; Si -0.30 -2.72 1.78; Si 0.30 2.72 -1.78; Si 0.30 -0.92 3.27; Si -0.30 0.92 -3.27"}, "path": {"about": "Energies here are r²SCAN's with the quicker settings, over form A, which is the lowest with the final ones. These hops can be repeated without end, and each round advances the guest by 1.82 Å along [0 1 0] on average.", "forms": {"A": {"energy, eV": 0.0, "form": "The guest lies off the sites, 2.03 Å from the nearest."}}, "hops": [{"from": "A", "to": "A", "in which": "the guest moves 2.56 Å", "top, eV": 1.65}]}, "run_times": ["r²SCAN relaxation of the perfect supercell, in our DFT code (96 atoms): 67 s on 16 vCPUs (AMD EPYC).", "r²SCAN single points at the full cutoff, on the fine mesh with a search for lower electronic states, and on the coarse mesh, in our DFT code, 4 runs (96 to 97 atoms): 22 to 34 s each on one H100.", "single points in PBEsol, RPBE, optB86b-vdW, in our DFT code, 2 runs (96 to 97 atoms): 13 to 27 s each on one H100.", "relaxations of a reference crystal or molecule in each functional, in our DFT code, 8 runs (2 to 8 atoms): 5 to 53 s each on 8 vCPUs (AMD EPYC).", "a search for forms and paths with the learned potential PET-MAD-S 1.6, which only proposes structures (97 atoms): 529 s on 8 vCPUs (Intel Xeon).", "a stretch of the search for the lowest path, which is many r²SCAN relaxations and elastic bands, in our DFT code (97 atoms): 82 s on one H100."]}